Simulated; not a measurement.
{"material": "Pm-3n Nb₃Au(111) on P2₁/m V₂O₅(001)", "family": "metals on semiconductors and insulators", "design": {"substrate": "V2O5", "film": "Nb3Au", "fit": 1}, "method": "One abrupt interface between two stoichiometric slabs in vacuum, at 0 K, with the film strained to the substrate. Indices are on the axes of each space group's standard setting. Each crystal was relaxed beforehand in r²SCAN+rVV10 in VASP. The learned potential PET-MAD ranked its faces and endings, and with D3 chose the arrangement, and but for magnetic metals and some other magnets set the film's thinning and inner displacements and each slab's far face, which DFT holds as they are. r²SCAN+rVV10 in our DFT code (PAW, 480 eV, dipole correction) relaxed up to 6 Å on each side of the interface, and the same atoms of each slab alone, for up to three pairs of endings. The values are those of the pair with the highest work of separation less the cost of its two cuts, which is the potential's less what the bare slabs gain in DFT. Band edges are those of the unstrained bulk crystals in HSE06, plus any spin–orbit shift from r²SCAN in VASP, lined up by the atoms' potentials in each slab's middle, and followed to the interface along any field there.", "check_against_measurements": {"summary": "The barriers were compared with published measurements on 249 pairs, whatever face was measured and with a pair's two barriers related by its measured gap, and were 0.45 eV off for electrons and 0.53 for holes (root mean square), with the largest misses on wide gaps. Their differences between two substrates under one metal beat predicting none, though for electrons only narrowly without the gaps of over 5 eV, but those between two metals on one substrate didn't: they were 0.44 eV off against 0.38, though 70% of those measured at 0.2 eV or more had the right sign. The works were compared with those of 62 pairs, mostly from liquid drops on ceramics or glass and then raised by 28% (the median by which the solid metals' calculated surface energies exceed their liquids' measured surface tensions), and were 0.76 J/m² too high on average, most of all on nitrides, SiC and diamond, and their differences were worse than predicting none (1.04 against 0.54 J/m²). The dipole is unchecked. Where two metals' barriers were calculated to differ by 0.65 eV or more, the measured difference was typically a third of that, so a ranking of metals is the calculation's, and may not hold in real contacts. The 25 electron barriers that were calculated at 0.6 eV or less, with 1.5 eV or more for holes, were 0.5 eV too low on average. About a fifth of the library was added after this comparison: most of its magnets, ordered alloys and semimetals, every crystal of over 24 atoms, and those with Pr, Nd or a noble gas. Eleven electron barriers with those metals, seven of them Cr's, were then 0.77 eV off, or 0.43 without Cr on BN, which was 2.2 eV too low. Three more were stopped unfinished.", "properties": {"electron barrier": {"bar": "missed, with an error in a change of substrate of 0.63 eV, against a bar of 0.40 and 1.31 for predicting no change", "least_change_taken_as_resolved": "0.65 eV"}, "hole barrier": {"bar": "missed, with an error in a change of substrate of 0.80 eV, against a bar of 0.40 and 1.71 for predicting no change", "least_change_taken_as_resolved": "0.8 eV"}}, "failed": {"a barrier's change between two metals on one substrate": "an error of 0.44 eV, against a bar of 0.40 and 0.38 for predicting no change", "work of separation": "an error in a change of 1.04 J/m², against a bar of 0.45 and 0.54 for predicting no change"}}, "known_limit": "Against measurements of liquid metals on crystals with a gap, this method's works of separation did worse than predicting no change. They are those of ideal, clean faces, and can be many times the measured ones, above all on diamond, SiC and nitrides.", "warnings": ["Nothing tests how far the two crystals would react in time, or whether this interface could be grown. Other faces, endings or oxygen contents can give very different values."], "caution": "Some of these results are doubtful; see the notes after them.", "substrate": {"formula": "V2O5", "space_group": "P2_1/m", "lattice_lengths_A": [6.248, 3.549, 6.996], "face": "(001)", "cells_in_the_ending": 1, "outer_planes_before_relaxing": "O, VO at 1.5 Å, O₂ at 2.2 Å, V at 2.8 Å", "on_the_relaxed_bare_face": "each element's outermost atom lies at a depth of 0.0 Å for O and 1.5 Å for V", "hse06_gap_eV": 2.83, "r2scan_rvv10_gap_without_spin_orbit_coupling_eV": 1.75, "spin_orbit_coupling_included": false, "bare_ionisation_energy_eV": 9.77, "bare_electron_affinity_eV": 6.94}, "film": {"formula": "Nb3Au", "space_group": "Pm-3n", "lattice_lengths_A": [5.203, 5.203, 5.203], "face": "(111)", "cells_in_the_ending": 1, "outer_planes_before_relaxing": "Nb₃, Au at 0.8 Å, Nb₃ at 1.5 Å, Au at 2.3 Å", "on_the_relaxed_bare_face": "each element's outermost atom lies at a depth of 0.0 Å for Nb and 0.5 Å for Au", "note": "The lattice lengths are the unstrained crystal's, and the bare levels the strained film's.", "bare_work_function_eV": 3.89}, "fit": "1 cell of Nb₃Au(111) on 2 of V₂O₅(001), with [1-10] along [010], in 44.4 Å² and 116 atoms; the film is strained by −1.9% and −3.5% in the plane and +3.9% along its normal", "values": {"electron_barrier_eV": 0.27, "hole_barrier_eV": 2.56, "work_of_separation_J_per_m2": 3.94, "shortest_distance_across_A": 2.03, "interface_dipole_eV": -3.32}, "standard_errors": {"electron_barrier_eV": 0.2, "hole_barrier_eV": 0.2, "interface_dipole_eV": 0.2}, "definitions": {"electron_barrier_eV": "The substrate's conduction edge less the Fermi level.", "hole_barrier_eV": "The Fermi level less the substrate's valence edge.", "work_of_separation_J_per_m2": "The energy to part the interface into two relaxed slabs, with the film still strained.", "shortest_distance_across_A": "The shortest distance between an atom of the substrate and one of the film.", "interface_dipole_eV": "How far joining raises the film's levels against the substrate's, from where a common vacuum level puts them.", "standard_errors": "Rough allowances for tied endings, a field in a slab, charge in r²SCAN's bands or a semimetal's gap on the k-mesh. They aren't statistical, and leave out the method's own error."}, "search": ["the learned potential PET-MAD, with D3's dispersion, relaxed 32 placings of 2 pairs of endings, and has a work of separation of 4.09 J/m² for this one", "V₂O₅ ends, before relaxing and in one cell of its face, in O, VO at 1.5 Å, O₂ at 2.2 Å, V at 2.8 Å", "Nb₃Au ends, before relaxing and in one cell of its face, in Nb₃, Au at 0.8 Å, Nb₃ at 1.5 Å, Au at 2.3 Å"], "other_endings": ["in the same DFT with Nb₃Au ending in Au, Nb₃ at 0.8 Å, Au at 1.5 Å, Nb₃ at 2.3 Å, which ranks 1.28 J/m² behind: electron barrier 0.30 eV, hole barrier 2.53 eV, dipole −3.08 eV and work of separation 2.66 J/m², with a bare work function of 4.15 eV for Nb₃Au and Nb–O nearest across (its joined cell's furthest atom, of O, moved 0.52 Å; less sure, for charge in r²SCAN's own bands)"], "bonding": "shortest distance across 2.03 Å (Nb–O, the film's atom first); contacts within 1.17 times their covalent radii and 0.7 Å of both atoms' shortest: Nb–O 24.8 per nm² at 2.03–2.29 Å", "structure": {"cell_A": [[-7.098, 0.0, 0.0], [-3.549, -6.248, 0.0], [0.0, 0.0, 46.08]], "symbols": "O O V O O V O O V O O V O O O O V O O V O O V O O V O O O O V O O V O O V O O V O O O O V O O V O O V O O V O O O O V O O V O O V O O V O O O O V O O V O O V O O V O O Au Nb Nb Nb Au Nb Nb Nb Au Nb Nb Nb Au Nb Nb Nb Au Nb Nb Nb Au Nb Nb Nb Au Nb Nb Nb Au Nb Nb Nb", "substrate_atoms": 84, "positions_from_the_learned_potential_A": [[-4.43, -4.37, 6.7], [-4.44, -0.36, 8.09], [-4.43, -4.76, 8.21], [-6.21, -4.74, 8.82], [-4.44, -2.87, 8.95], [-4.44, -1.34, 9.51], [-6.21, -1.04, 9.97], [-4.44, -5.43, 10.45], [-6.21, -5.11, 10.89], [-6.21, -3.58, 11.42], [-4.44, -1.72, 11.6], [-6.21, -1.68, 12.2], [-6.21, -6.1, 12.33], [-4.44, -4.3, 13.7], [-6.21, -2.1, 13.71], [-4.44, -0.3, 15.08], [-4.44, -4.69, 15.22], [-6.21, -4.69, 15.82], [-4.44, -2.82, 15.98], [-4.44, -1.27, 16.51], [-6.21, -0.96, 16.98], [-4.44, -5.4, 17.42], [-6.21, -5.09, 17.89], [-6.21, -3.54, 18.42], [-4.44, -1.67, 18.58], [-6.21, -1.67, 19.18], [-6.21, -6.06, 19.32], [-4.44, -4.26, 20.69], [-6.21, -2.06, 20.7], [-4.44, -0.28, 22.03], [-4.45, -4.59, 22.21], [-6.23, -4.7, 22.89], [-4.45, -2.82, 22.99], [-4.44, -1.22, 23.37], [-6.15, -1.02, 24.09], [-4.44, -5.45, 24.49], [-6.21, -5.1, 24.85], [-6.22, -3.57, 25.55], [-4.46, -1.68, 26.05], [-6.29, -1.73, 26.04], [-5.99, -6.12, 26.48], [-6.49, -2.06, 27.95], [-7.98, -4.37, 6.7], [-0.89, -0.36, 8.09], [-7.98, -4.76, 8.21], [-9.76, -4.74, 8.82], [-7.99, -2.87, 8.95], [-0.89, -1.34, 9.51], [-2.66, -1.04, 9.97], [-7.99, -5.43, 10.45], [-9.76, -5.11, 10.89], [-2.66, -3.58, 11.42], [-7.99, -1.72, 11.6], [-2.66, -1.68, 12.2], [-9.76, -6.1, 12.33], [-7.99, -4.3, 13.7], [-2.66, -2.1, 13.71], [-0.89, -0.3, 15.08], [-7.99, -4.69, 15.22], [-9.76, -4.69, 15.82], [-7.99, -2.82, 15.98], [-0.89, -1.27, 16.51], [-2.66, -0.96, 16.98], [-7.99, -5.4, 17.42], [-9.76, -5.09, 17.89], [-2.66, -3.54, 18.42], [-7.99, -1.67, 18.58], [-2.66, -1.67, 19.18], [-9.76, -6.06, 19.32], [-7.99, -4.26, 20.69], [-2.66, -2.06, 20.7], [-0.88, -0.26, 22.14], [-7.97, -4.55, 22.21], [-9.74, -4.69, 22.89], [-7.97, -2.81, 22.97], [-0.89, -1.25, 23.49], [-2.73, -1.08, 24.07], [-7.97, -5.52, 24.64], [-9.77, -5.2, 24.75], [-2.61, -3.65, 25.58], [-7.98, -1.69, 25.48], [-2.64, -1.77, 25.93], [-10.06, -6.0, 26.61], [-2.28, -2.33, 27.72], [-3.74, -4.14, 39.38], [-6.35, -0.62, 38.7], [-6.54, -3.59, 38.69], [-1.89, -1.92, 38.69], [-7.29, -6.19, 38.1], [-4.55, -5.76, 37.23], [-4.72, -2.56, 37.25], [-9.02, -4.0, 37.25], [-7.28, -2.03, 36.36], [-6.4, -4.68, 35.77], [-2.91, -1.46, 35.74], [-9.02, -6.15, 35.76], [-3.74, -4.09, 34.95], [-8.15, -3.55, 34.13], [-1.06, -0.46, 34.14], [-5.52, -2.0, 34.14], [-7.29, -6.16, 33.39], [-2.89, -2.56, 32.64], [-9.96, -5.61, 32.61], [-5.47, -4.08, 32.56], [-7.28, -1.96, 31.86], [-4.63, -1.47, 30.99], [-8.17, -4.57, 31.08], [-5.55, -6.14, 31.04], [-3.72, -4.15, 30.27], [-6.54, -0.54, 29.43], [-6.38, -3.5, 29.52], [-1.98, -2.07, 29.69], [-7.42, -6.03, 28.86], [-4.78, -5.43, 27.93], [-4.42, -2.48, 28.01], [-9.33, -4.4, 27.68]], "relaxed_positions_A": [[-4.43, -4.37, 6.7], [-4.44, -0.36, 8.09], [-4.43, -4.76, 8.21], [-6.21, -4.74, 8.82], [-4.44, -2.87, 8.95], [-4.44, -1.34, 9.51], [-6.21, -1.04, 9.97], [-4.44, -5.43, 10.45], [-6.21, -5.11, 10.89], [-6.21, -3.58, 11.42], [-4.44, -1.72, 11.6], [-6.21, -1.68, 12.2], [-6.21, -6.1, 12.33], [-4.44, -4.3, 13.7], [-6.21, -2.1, 13.71], [-4.44, -0.3, 15.08], [-4.44, -4.69, 15.22], [-6.21, -4.69, 15.82], [-4.44, -2.82, 15.98], [-4.44, -1.27, 16.51], [-6.21, -0.96, 16.98], [-4.44, -5.4, 17.42], [-6.21, -5.09, 17.89], [-6.21, -3.54, 18.42], [-4.44, -1.67, 18.58], [-6.21, -1.67, 19.18], [-6.21, -6.06, 19.32], [-4.44, -4.26, 20.69], [-6.21, -2.06, 20.7], [-4.45, -0.27, 22.06], [-4.45, -4.57, 22.22], [-6.23, -4.69, 22.9], [-4.46, -2.81, 22.97], [-4.45, -1.21, 23.4], [-6.15, -1.06, 24.15], [-4.45, -5.45, 24.51], [-6.21, -5.15, 24.86], [-6.22, -3.62, 25.56], [-4.47, -1.73, 26.1], [-6.3, -1.81, 26.11], [-5.99, -6.16, 26.51], [-6.49, -2.07, 28.05], [-7.98, -4.37, 6.7], [-0.89, -0.36, 8.09], [-7.98, -4.76, 8.21], [-9.76, -4.74, 8.82], [-7.99, -2.87, 8.95], [-0.89, -1.34, 9.51], [-2.66, -1.04, 9.97], [-7.99, -5.43, 10.45], [-9.76, -5.11, 10.89], [-2.66, -3.58, 11.42], [-7.99, -1.72, 11.6], [-2.66, -1.68, 12.2], [-9.76, -6.1, 12.33], [-7.99, -4.3, 13.7], [-2.66, -2.1, 13.71], [-0.89, -0.3, 15.08], [-7.99, -4.69, 15.22], [-9.76, -4.69, 15.82], [-7.99, -2.82, 15.98], [-0.89, -1.27, 16.51], [-2.66, -0.96, 16.98], [-7.99, -5.4, 17.42], [-9.76, -5.09, 17.89], [-2.66, -3.54, 18.42], [-7.99, -1.67, 18.58], [-2.66, -1.67, 19.18], [-9.76, -6.06, 19.32], [-7.99, -4.26, 20.69], [-2.66, -2.06, 20.7], [-0.88, -0.25, 22.18], [-7.97, -4.54, 22.22], [-9.74, -4.68, 22.92], [-7.97, -2.8, 22.94], [-0.88, -1.26, 23.52], [-2.72, -1.11, 24.11], [-7.98, -5.58, 24.64], [-9.77, -5.22, 24.76], [-2.58, -3.69, 25.64], [-7.97, -1.74, 25.5], [-2.62, -1.76, 25.99], [-10.05, -6.04, 26.58], [-2.26, -2.4, 27.78], [-3.7, -4.15, 39.46], [-6.31, -0.64, 38.79], [-6.5, -3.6, 38.77], [-1.85, -1.93, 38.78], [-7.25, -6.21, 38.18], [-4.51, -5.78, 37.32], [-4.67, -2.57, 37.34], [-8.98, -4.02, 37.33], [-7.24, -2.04, 36.45], [-6.36, -4.69, 35.85], [-2.86, -1.48, 35.83], [-8.98, -6.17, 35.85], [-3.69, -4.1, 35.03], [-8.11, -3.57, 34.22], [-1.01, -0.48, 34.23], [-5.48, -2.01, 34.23], [-7.25, -6.17, 33.48], [-2.84, -2.58, 32.7], [-9.91, -5.63, 32.67], [-5.45, -4.08, 32.63], [-7.23, -1.99, 31.95], [-4.57, -1.49, 31.13], [-8.14, -4.58, 31.15], [-5.46, -6.17, 31.2], [-3.68, -4.18, 30.31], [-6.5, -0.55, 29.54], [-6.29, -3.52, 29.6], [-1.92, -2.07, 29.76], [-7.36, -6.04, 28.96], [-4.7, -5.48, 27.95], [-4.39, -2.46, 28.04], [-9.3, -4.47, 27.7]], "largest_force_eV_per_A": 0.044}, "notes_on_the_results": {"warnings": ["The Fermi level has reached r²SCAN's own conduction band, whose carriers hold it back, so the barriers are less sure. The edges are read just behind the relaxed atoms."]}, "run_times": ["structure search with the learned potential PET-MAD and D3 (116 atoms): 335 s on 16 vCPUs (AMD EPYC).", "r²SCAN+rVV10 potentials and edges of a bulk crystal in our DFT code (14 atoms): 6 s on 16 vCPUs (AMD EPYC).", "HSE06 band edges of a bulk crystal in our DFT code (14 atoms): 11 s on 16 vCPUs (AMD EPYC).", "r²SCAN+rVV10 relaxation of a slab in our DFT code, 5 runs (32 to 116 atoms): 74 to 1,316 s each on 16 vCPUs (AMD EPYC, Intel Xeon).", "r²SCAN+rVV10 single point of a slab in our DFT code, 5 runs (32 to 116 atoms): 55 to 759 s each on 16 vCPUs (AMD EPYC, Intel Xeon)."]}